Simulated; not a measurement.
{"material": "P4/mmm MnPt(001) on Pm-3m Mg₃NF₃(100)", "family": "metals on semiconductors and insulators", "design": {"substrate": "Mg3NF3", "film": "MnPt", "fit": 1}, "method": "One abrupt interface between two stoichiometric slabs in vacuum, at 0 K, with the film strained to the substrate. Indices are on the axes of each space group's standard setting. Each crystal was relaxed beforehand in r²SCAN+rVV10 in VASP. The learned potential PET-MAD ranked its faces and endings, and with D3 chose the arrangement, and but for magnetic metals and some other magnets set the film's thinning and inner displacements and each slab's far face, which DFT holds as they are. r²SCAN+rVV10 in our DFT code (PAW, 480 eV, dipole correction) relaxed up to 6 Å on each side of the interface, and the same atoms of each slab alone, for up to three pairs of endings. The values are those of the pair with the highest work of separation less the cost of its two cuts, which is the potential's less what the bare slabs gain in DFT. Band edges are those of the unstrained bulk crystals in HSE06, plus any spin–orbit shift from r²SCAN in VASP, lined up by the atoms' potentials in each slab's middle, and followed to the interface along any field there.", "check_against_measurements": {"summary": "The barriers were compared with published measurements on 249 pairs, whatever face was measured and with a pair's two barriers related by its measured gap, and were 0.45 eV off for electrons and 0.53 for holes (root mean square), with the largest misses on wide gaps. Their differences between two substrates under one metal beat predicting none, though for electrons only narrowly without the gaps of over 5 eV, but those between two metals on one substrate didn't: they were 0.44 eV off against 0.38, though 70% of those measured at 0.2 eV or more had the right sign. The works were compared with those of 62 pairs, mostly from liquid drops on ceramics or glass and then raised by 28% (the median by which the solid metals' calculated surface energies exceed their liquids' measured surface tensions), and were 0.76 J/m² too high on average, most of all on nitrides, SiC and diamond, and their differences were worse than predicting none (1.04 against 0.54 J/m²). The dipole is unchecked. Where two metals' barriers were calculated to differ by 0.65 eV or more, the measured difference was typically a third of that, so a ranking of metals is the calculation's, and may not hold in real contacts. The 25 electron barriers that were calculated at 0.6 eV or less, with 1.5 eV or more for holes, were 0.5 eV too low on average. About a fifth of the library was added after this comparison: most of its magnets, ordered alloys and semimetals, every crystal of over 24 atoms, and those with Pr, Nd or a noble gas. Eleven electron barriers with those metals, seven of them Cr's, were then 0.77 eV off, or 0.43 without Cr on BN, which was 2.2 eV too low. Three more were stopped unfinished.", "properties": {"electron barrier": {"bar": "missed, with an error in a change of substrate of 0.63 eV, against a bar of 0.40 and 1.31 for predicting no change", "least_change_taken_as_resolved": "0.65 eV"}, "hole barrier": {"bar": "missed, with an error in a change of substrate of 0.80 eV, against a bar of 0.40 and 1.71 for predicting no change", "least_change_taken_as_resolved": "0.8 eV"}}, "failed": {"a barrier's change between two metals on one substrate": "an error of 0.44 eV, against a bar of 0.40 and 0.38 for predicting no change", "work of separation": "an error in a change of 1.04 J/m², against a bar of 0.45 and 0.54 for predicting no change"}}, "known_limit": "Against measurements of liquid metals on crystals with a gap, this method's works of separation did worse than predicting no change. They are those of ideal, clean faces, and can be many times the measured ones, above all on diamond, SiC and nitrides.", "warnings": ["r²SCAN often makes a magnetic metal's moments too large, as it may MnPt's.", "Nothing tests how far the two crystals would react in time, or whether this interface could be grown. Other faces, endings or oxygen contents can give very different values."], "substrate": {"formula": "Mg3NF3", "space_group": "Pm-3m", "lattice_lengths_A": [4.181, 4.181, 4.181], "face": "(100)", "cells_in_the_ending": 1, "outer_planes_before_relaxing": "Mg₂NF, MgF₂ at 2.1 Å", "on_the_relaxed_bare_face": "each element's outermost atom lies at a depth of 0.0 Å for F, 0.2 Å for Mg and 0.2 Å for N", "hse06_gap_eV": 5.48, "r2scan_rvv10_gap_without_spin_orbit_coupling_eV": 4.52, "spin_orbit_coupling_included": false, "bare_ionisation_energy_eV": 6.04, "bare_electron_affinity_eV": 0.56}, "film": {"formula": "MnPt", "space_group": "P4/mmm", "lattice_lengths_A": [2.826, 2.826, 3.649], "face": "(001)", "cells_in_the_ending": 1, "outer_planes_before_relaxing": "Pt₂, Mn₂ at 1.8 Å", "on_the_relaxed_bare_face": "each element's outermost atom lies at a depth of 0.0 Å for Pt and 1.6 Å for Mn", "note": "The lattice lengths are the unstrained crystal's, and the bare levels the strained film's.", "bare_work_function_eV": 5.25}, "fit": "1 cell of MnPt(001) on 1 of Mg₃NF₃(100), with [1-10] along [010], in 17.5 Å² and 51 atoms; the film is strained by +4.6% and +4.6% in the plane and −5.1% along its normal", "values": {"electron_barrier_eV": 2.95, "hole_barrier_eV": 2.54, "work_of_separation_J_per_m2": 1.77, "shortest_distance_across_A": 2.22, "interface_dipole_eV": 1.75}, "standard_errors": {}, "definitions": {"electron_barrier_eV": "The substrate's conduction edge less the Fermi level.", "hole_barrier_eV": "The Fermi level less the substrate's valence edge.", "work_of_separation_J_per_m2": "The energy to part the interface into two relaxed slabs, with the film still strained.", "shortest_distance_across_A": "The shortest distance between an atom of the substrate and one of the film.", "interface_dipole_eV": "How far joining raises the film's levels against the substrate's, from where a common vacuum level puts them."}, "search": ["the learned potential PET-MAD, with D3's dispersion, relaxed 32 placings of 4 pairs of endings, and has a work of separation of 2.00 J/m² for this one", "Mg₃NF₃ ends, before relaxing and in one cell of its face, in Mg₂NF, MgF₂ at 2.1 Å", "MnPt ends, before relaxing and in one cell of its face, in Pt₂, Mn₂ at 1.8 Å", "the potential has no spin, and was given V in place of Mn", "in the search, magnetic MnPt kept its bulk's structure throughout"], "other_endings": ["in the same DFT with MnPt ending in Mn₂, Pt₂ at 1.8 Å, which ranks 0.47 J/m² behind: electron barrier 1.72 eV, hole barrier 3.77 eV, dipole +1.94 eV and work of separation 1.51 J/m², with a bare work function of 4.21 eV for MnPt and Mn–N nearest across (its joined cell's furthest atom, of F, moved 0.25 Å)", "in the same DFT with Mg₃NF₃ ending in MgF₂, Mg₂NF at 2.1 Å and MnPt ending in Mn₂, Pt₂ at 1.8 Å, which ranks 1.22 J/m² behind: electron barrier 2.09 eV, hole barrier 3.40 eV, dipole +2.29 eV and work of separation 0.76 J/m², with a bare ionisation energy of 5.32 eV for Mg₃NF₃, a bare work function of 4.21 eV for MnPt and Mn–F nearest across (its joined cell's furthest atom, of Mn, moved 0.08 Å)"], "bonding": "shortest distance across 2.22 Å (Pt–N, the film's atom first); contacts within 1.17 times their covalent radii and 0.7 Å of both atoms' shortest: Pt–N 5.7 per nm² at 2.22 Å, Pt–Mg 22.9 per nm² at 3.14 Å", "magnetism": ["bulk MnPt is antiferromagnetic, with 4.0 µB on Mn, which came lowest from 6 collinear starts in VASP's r²SCAN before it was relaxed, by 72 meV for each magnetic atom; longer and non-collinear orders weren't tried, and the real crystal's may differ", "in our DFT code's spheres, which differ from VASP's, its magnetic atoms nearest the interface have 4.0 µB on Mn, against 4.0 µB on Mn at the bare face; inside the slab they have 4.1 µB on Mn", "MnPt's cells are counted as magnetic ones, and its slab's moments needn't cancel", "with spins started as in the bulk, the joined cell has 0.0 µB, and its parts 0.0"], "moments_of_the_structures_atoms_bohr_magnetons": [0.0, 0.0, 0.0, 0.0, 0.0, -0.0, 0.0, 0.0, 0.0, 0.0, 0.0, 0.0, -0.0, 0.0, 0.0, 0.0, 0.0, 0.0, 0.0, -0.0, 0.0, 0.0, 0.0, -0.0, -0.0, 0.0, -0.0, 0.0, -0.0, 0.0, -0.0, -0.0, 0.0, -0.0, 0.0, 4.35, -4.35, 0.0, 0.0, 4.11, -4.11, 0.0, 0.0, 4.11, -4.11, -0.0, -0.0, 4.0, -4.0, -0.0, 0.0], "structure": {"cell_A": [[4.181, 0.0, 0.0], [0.0, 4.181, 0.0], [0.0, 0.0, 48.0]], "symbols": "Mg F F Mg Mg N F Mg F F Mg Mg N F Mg F F Mg Mg N F Mg F F Mg Mg N F Mg F F Mg Mg N F Mn Mn Pt Pt Mn Mn Pt Pt Mn Mn Pt Pt Mn Mn Pt Pt", "substrate_atoms": 35, "positions_from_the_learned_potential_A": [[2.09, 2.09, 7.45], [2.08, 4.18, 7.38], [4.18, 2.09, 7.38], [4.18, 2.09, 9.48], [2.09, 4.18, 9.47], [2.09, 2.09, 9.5], [4.18, 4.18, 9.51], [2.09, 2.09, 11.59], [2.09, 4.18, 11.59], [4.18, 2.09, 11.59], [0.0, 2.09, 13.69], [2.09, 0.0, 13.69], [2.09, 2.09, 13.69], [0.0, 0.0, 13.69], [2.09, 2.09, 15.78], [2.09, 0.0, 15.78], [0.0, 2.09, 15.78], [0.0, 2.09, 17.87], [2.09, 0.0, 17.87], [2.09, 2.09, 17.87], [0.0, 0.0, 17.87], [2.09, 2.09, 19.96], [2.09, 0.0, 19.96], [0.0, 2.09, 19.96], [0.0, 2.09, 22.06], [2.09, 0.0, 22.06], [2.09, 2.09, 22.05], [0.0, 0.0, 22.06], [2.09, 2.09, 24.14], [2.09, 0.0, 24.16], [0.0, 2.09, 24.15], [0.0, 2.09, 26.3], [2.09, 0.0, 26.3], [2.09, 2.09, 26.25], [0.0, 0.0, 25.87], [2.09, 0.01, 40.62], [0.0, 2.1, 40.62], [2.09, 2.1, 38.89], [0.0, 0.01, 38.89], [2.09, 0.01, 37.16], [0.0, 2.1, 37.16], [2.09, 2.1, 35.43], [0.0, 0.01, 35.43], [2.09, 0.01, 33.7], [0.0, 2.1, 33.7], [2.09, 2.1, 31.96], [0.0, 0.01, 31.96], [2.09, 0.01, 30.23], [0.0, 2.1, 30.23], [2.09, 2.1, 28.5], [0.0, 0.01, 28.5]], "relaxed_positions_A": [[2.09, 2.09, 7.45], [2.08, 4.18, 7.38], [4.18, 2.09, 7.38], [4.18, 2.09, 9.48], [2.09, 4.18, 9.47], [2.09, 2.09, 9.5], [4.18, 4.18, 9.51], [2.09, 2.09, 11.59], [2.09, 4.18, 11.59], [4.18, 2.09, 11.59], [0.0, 2.09, 13.69], [2.09, 0.0, 13.69], [2.09, 2.09, 13.69], [0.0, 0.0, 13.69], [2.09, 2.09, 15.78], [2.09, 0.0, 15.78], [0.0, 2.09, 15.78], [0.0, 2.09, 17.87], [2.09, 0.0, 17.87], [2.09, 2.09, 17.87], [0.0, 0.0, 17.87], [2.09, 2.09, 19.96], [2.09, 0.0, 19.96], [0.0, 2.09, 19.96], [0.0, 2.09, 22.06], [2.09, 0.0, 22.06], [2.09, 2.09, 22.06], [0.0, 0.0, 22.06], [2.09, 2.09, 24.14], [2.09, 0.0, 24.17], [0.0, 2.09, 24.16], [0.0, 2.09, 26.32], [2.09, 0.0, 26.31], [2.09, 2.09, 26.25], [0.0, 0.0, 25.95], [2.09, 0.0, 40.61], [0.0, 2.09, 40.61], [2.09, 2.09, 38.88], [0.0, 0.0, 38.88], [2.09, 0.0, 37.14], [0.0, 2.09, 37.14], [2.09, 2.09, 35.41], [0.0, 0.0, 35.41], [2.09, 0.0, 33.68], [0.0, 2.09, 33.68], [2.09, 2.09, 31.94], [0.0, 0.0, 31.98], [2.09, 0.0, 30.19], [0.0, 2.09, 30.19], [2.09, 2.09, 28.47], [0.0, 0.0, 28.66]], "largest_force_eV_per_A": 0.017}, "run_times": ["structure search with the learned potential PET-MAD and D3 (51 atoms): 117 s on 16 vCPUs (AMD EPYC).", "r²SCAN+rVV10 potentials and edges of a bulk crystal in our DFT code (7 atoms): 17 s on 16 vCPUs (Intel Xeon).", "HSE06 band edges of a bulk crystal in our DFT code (7 atoms): 4 s on 16 vCPUs (Intel Xeon).", "r²SCAN+rVV10 relaxation of a slab in our DFT code (51 atoms): 3,285 s on 16 vCPUs (Intel Xeon).", "r²SCAN+rVV10 single point of a slab in our DFT code, 7 runs (16 to 51 atoms): 19 to 347 s each on 16 vCPUs (AMD EPYC, Intel Xeon).", "r²SCAN+rVV10 relaxation of a slab in our DFT code, 6 runs (16 to 51 atoms): 22 to 690 s each on 16 vCPUs (AMD EPYC, Intel Xeon)."]}